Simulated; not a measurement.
{"formula": "Rb3LuP2S8", "space_group": "P2_1", "property": "Bader charges", "method": {"name": "r²SCAN+rVV10, with Bader's analysis of the density", "program": "our DFT code", "known_error": "In our tests on over 100 crystals, our DFT code's and VASP's mean charges of an element differed by 0.01 e in the median, and by about 0.3 e at most, in perchlorates, where our DFT code's match a calculation with all the electrons."}, "notes": ["Sites are numbered by element in the order of the structure's list, and are given only where an element's atoms differ by 0.05 e or more.", "A Bader charge is not an oxidation state: in a salt it's usually smaller, and in an alloy it also counts how the atoms share the space.", "Our own script averages the atoms' charges, and gives any maximum of the density on a bond between two like atoms of a non-metal or metalloid to those atoms.", "The remaining notes are on the crystal's structure and ground state.", "The gap in r²SCAN+rVV10 is typically 20 to 30% too narrow, by our tests."], "structure": {"cell": {"a": 9.257, "b": 6.679, "c": 11.706, "beta": 90.5}, "sites": [["Rb", "2a", 0.09, 0, 0.1571], ["Rb", "2a", 0.1226, 0.4995, 0.4002], ["Rb", "2a", 0.3554, 0.4991, 0.9375], ["Lu", "2a", 0.3933, 0.0193, 0.6397], ["P", "2a", 0.149, -0.0014, 0.8259], ["P", "2a", 0.4069, 0.9821, 0.348], ["S", "2a", 0.0523, 0.4939, 0.1104], ["S", "2a", 0.1783, 0.2476, 0.7234], ["S", "2a", 0.1835, 0.7625, 0.7156], ["S", "2a", 0.2242, 0.9949, 0.4461], ["S", "2a", 0.311, -0.0021, 0.9433], ["S", "2a", 0.4015, 0.7386, 0.2428], ["S", "2a", 0.4242, 0.2379, 0.2547], ["S", "2a", 0.4276, 0.4268, 0.5382]], "relaxed_in": "r²SCAN+rVV10", "starting_structure": "a guess, made by putting other elements into another crystal's structure, and relaxing or resizing it with learned potentials"}, "values": {"mean_charges_e": {"Rb": 0.84, "Lu": 2.01, "P": 1.63, "S": -0.97}, "charges_of_unlike_sites_e": {"P1": 1.65, "P2": 1.6, "S1": -1.02, "S2": -0.97, "S3": -0.97, "S4": -0.97, "S5": -1.0, "S6": -0.94, "S7": -0.93, "S8": -0.97}, "mean_basin_volumes_Å3": {"Rb": 27.5, "Lu": 14.1, "P": 9.8, "S": 30.7}}, "ground_state": {"method": "r²SCAN+rVV10", "program": "our DFT code", "energy_above_hull_meV_per_atom": 0, "magnetic_order": "none"}, "run_times": {"this_property": ["Our DFT code, r²SCAN+rVV10 single point with Bader charges (28 atoms, 60 k-points): 42 s on 16 vCPUs (Intel Xeon)."]}}